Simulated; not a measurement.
{"material": "R-3m LaCuO₂(01-12) on I4/mmm Sr₂TiO₄(001)", "family": "junctions of semiconductors and insulators", "design": {"substrate": "Sr2TiO4", "film": "LaCuO2", "fit": 1}, "method": "One abrupt interface between two stoichiometric slabs in vacuum, at 0 K, with the film strained to the substrate. Indices are on the axes of each space group's standard setting. Each crystal was relaxed beforehand in r²SCAN+rVV10 in VASP. The learned potential PET-MAD ranked its faces and endings, and with D3 chose the arrangement, and but for magnetic metals and some other magnets set the film's thinning and inner displacements and each slab's far face, which DFT holds as they are. r²SCAN+rVV10 in our DFT code (PAW, 480 eV, dipole correction) relaxed up to 6 Å on each side of the interface, and the same atoms of each slab alone, for up to three pairs of endings. The values are those of the pair with the highest work of separation less the cost of its two cuts, which is the potential's less what the bare slabs gain in DFT. Band edges are those of the unstrained bulk crystals in HSE06, plus any spin–orbit shift from r²SCAN in VASP, lined up by the atoms' potentials in each slab's middle, and followed to the interface along any field there.", "check_against_measurements": {"summary": "The valence offsets were compared with published measurements on 103 pairs, whatever face was measured, and the conduction offsets on 40, many of them derived from measured gaps. They were 0.91 and 0.93 eV off (root mean square). Half of the valence offsets were within 0.38 eV, but 19 missed by over 1 eV, and the worst by 3.9 eV. Sorted afterwards, those with a face that is said to be made neutral by a partly filled plane, or with a warning of a field, did no better than predicting no change, and those with a gap of over 6 eV were about 1.2 eV off. The work and the dipole are unchecked. About a fifth of the library was added after this comparison: most of its magnets, ordered alloys and semimetals, every crystal of over 24 atoms, and those with Pr, Nd or a noble gas.", "properties": {"valence offset": {"bar": "missed, with a mean error in a change of 0.92 eV, against a bar of 0.35 and 1.76 for predicting no change", "least_change_taken_as_resolved": "0.95 eV"}, "conduction offset": {"bar": "missed, with a mean error in a change of 0.70 eV, against a bar of 0.35 and 1.42 for predicting no change", "least_change_taken_as_resolved": "0.95 eV"}}}, "known_limit": "Our DFT code often warns that a k-mesh, which is shifted off Γ, lacks the crystal's symmetry. For 107 bulk crystals with that warning, the HSE06 gaps were within 0.1 eV of VASP's. Its effect on the slabs is untested.", "warnings": ["Nothing tests how far the two crystals would react in time, or whether this interface could be grown. Other faces, endings or oxygen contents can give very different values."], "substrate": {"formula": "Sr2TiO4", "space_group": "I4/mmm", "lattice_lengths_A": [3.881, 3.881, 12.579], "face": "(001)", "cells_in_the_ending": 1, "outer_planes_before_relaxing": "SrO, TiO₂ at 2.0 Å", "on_the_relaxed_bare_face": "each element's outermost atom lies at a depth of 0.0 Å for O, 0.2 Å for Sr and 1.9 Å for Ti", "hse06_gap_eV": 3.53, "r2scan_rvv10_gap_without_spin_orbit_coupling_eV": 2.43, "spin_orbit_coupling_included": true, "bare_ionisation_energy_eV": 4.86, "bare_electron_affinity_eV": 1.32}, "film": {"formula": "LaCuO2", "space_group": "R-3m", "lattice_lengths_A": [3.832, 3.832, 16.906], "face": "(01-12)", "cells_in_the_ending": 1, "outer_planes_before_relaxing": "O, LaCu at 0.7 Å, O at 1.3 Å", "on_the_relaxed_bare_face": "each element's outermost atom lies at a depth of 0.0 Å for O, 0.6 Å for La and 0.7 Å for Cu", "note": "The lattice lengths are the unstrained crystal's, and the bare levels the strained film's.", "hse06_gap_eV": 3.82, "r2scan_rvv10_gap_without_spin_orbit_coupling_eV": 2.72, "spin_orbit_coupling_included": true, "bare_ionisation_energy_eV": 5.46, "bare_electron_affinity_eV": 1.65}, "fit": "2 cells of LaCuO₂(01-12) on 3 of Sr₂TiO₄(001), with [2-1-10] along [010], in 45.2 Å² and 111 atoms; the film is strained by +1.3% and −3.8% in the plane and +1.8% along its normal", "values": {"valence_offset_eV": 0.64, "conduction_offset_eV": 0.93, "work_of_separation_J_per_m2": 1.1, "shortest_distance_across_A": 2.43, "interface_dipole_eV": 1.25, "alignment": "staggered (type II), with the lower conduction edge in Sr₂TiO₄ and the higher valence edge in LaCuO₂"}, "standard_errors": {}, "definitions": {"valence_offset_eV": "The film's valence edge less the substrate's.", "conduction_offset_eV": "The film's conduction edge less the substrate's.", "work_of_separation_J_per_m2": "The energy to part the interface into two relaxed slabs, with the film still strained.", "shortest_distance_across_A": "The shortest distance between an atom of the substrate and one of the film.", "interface_dipole_eV": "How far joining raises the film's levels against the substrate's, from where a common vacuum level puts them."}, "search": ["the learned potential PET-MAD, with D3's dispersion, relaxed 32 placings, and has a work of separation of 1.15 J/m² for this one", "Sr₂TiO₄ ends, before relaxing and in one cell of its face, in SrO, TiO₂ at 2.0 Å", "LaCuO₂ ends, before relaxing and in one cell of its face, in O, LaCu at 0.7 Å, O at 1.3 Å"], "other_endings": [], "bonding": "shortest distance across 2.43 Å (O–Sr, the film's atom first); contacts within 1.17 times their covalent radii and 0.7 Å of both atoms' shortest: O–Sr 4.4 per nm² at 2.43–2.48 Å, La–O 4.4 per nm² at 2.54–2.71 Å, Cu–Sr 4.4 per nm² at 3.17–3.40 Å", "structure": {"cell_A": [[3.881, 0.0, 0.0], [0.0, 11.644, 0.0], [0.0, 0.0, 50.4]], "symbols": "O Sr Ti O O Sr O O Sr Ti O O Sr O O Sr Ti O O Sr O O Sr Ti O O Sr O O Sr Ti O O Sr O O Sr Ti O O Sr O O Sr Ti O O Sr O O Sr Ti O O Sr O O Sr Ti O O Sr O O La Cu O O La Cu O O La Cu O O La Cu O O La Cu O O La Cu O O La Cu O O La Cu O O La Cu O O La Cu O O La Cu O O La Cu O", "substrate_atoms": 63, "positions_from_the_learned_potential_A": [[3.87, 11.64, 7.5], [1.95, 1.95, 7.67], [0.0, 0.0, 9.44], [1.94, 0.0, 9.45], [3.88, 1.94, 9.45], [1.94, 1.94, 11.3], [3.88, 0.0, 11.45], [1.94, 1.94, 13.77], [0.0, 0.0, 13.93], [1.94, 1.94, 15.76], [0.0, 1.94, 15.76], [1.94, 0.0, 15.76], [0.0, 0.0, 17.59], [1.94, 1.94, 17.75], [0.0, 0.01, 19.97], [1.94, 1.97, 20.2], [3.88, 11.64, 21.95], [1.94, 11.63, 21.91], [0.0, 1.95, 21.98], [1.94, 1.79, 23.77], [0.0, 3.65, 24.17], [3.87, 3.88, 7.5], [1.95, 5.83, 7.67], [0.0, 3.89, 9.44], [1.94, 3.88, 9.45], [3.88, 5.82, 9.45], [1.94, 5.82, 11.3], [3.88, 3.88, 11.45], [1.94, 5.82, 13.77], [0.0, 3.88, 13.93], [1.94, 5.82, 15.76], [0.0, 5.82, 15.76], [1.94, 3.88, 15.76], [0.0, 3.88, 17.59], [1.94, 5.82, 17.75], [0.0, 3.97, 20.15], [1.94, 5.8, 20.27], [0.0, 3.87, 22.16], [1.94, 3.89, 22.15], [0.0, 5.83, 22.31], [1.94, 5.88, 24.0], [0.0, 8.05, 24.1], [3.87, 7.76, 7.5], [1.95, 9.71, 7.67], [0.0, 7.77, 9.44], [1.94, 7.76, 9.45], [3.88, 9.7, 9.45], [1.94, 9.71, 11.3], [3.88, 7.76, 11.45], [1.94, 9.7, 13.77], [0.0, 7.76, 13.93], [1.94, 9.7, 15.76], [0.0, 9.7, 15.76], [1.94, 7.76, 15.76], [0.0, 7.76, 17.59], [1.94, 9.7, 17.75], [0.0, 7.64, 20.12], [1.94, 9.69, 20.18], [3.88, 7.78, 22.09], [1.94, 7.75, 22.12], [0.0, 9.69, 21.91], [1.94, 9.82, 23.78], [0.0, 11.58, 23.84], [0.0, 9.15, 42.9], [1.94, 8.02, 42.32], [0.0, 10.79, 42.21], [0.0, 0.82, 41.6], [1.94, 8.16, 39.99], [0.0, 1.04, 39.23], [1.94, 9.8, 39.25], [1.94, 11.42, 38.51], [0.0, 1.23, 36.8], [1.94, 11.6, 36.1], [0.0, 8.7, 36.1], [0.0, 10.33, 35.39], [1.94, 0.07, 33.66], [0.0, 10.44, 32.95], [1.94, 1.71, 32.95], [1.94, 9.17, 32.25], [0.0, 10.59, 30.51], [1.94, 9.33, 29.78], [0.01, 0.57, 29.75], [0.0, 2.22, 29.05], [1.94, 9.64, 27.3], [0.0, 2.66, 26.69], [1.95, 11.38, 26.83], [1.95, 1.4, 26.17], [0.0, 3.33, 42.9], [1.94, 2.2, 42.32], [0.0, 4.97, 42.21], [0.0, 6.64, 41.6], [1.94, 2.34, 39.99], [0.0, 6.87, 39.23], [1.94, 3.98, 39.25], [1.94, 5.6, 38.51], [0.0, 7.05, 36.8], [1.94, 5.78, 36.1], [0.0, 2.87, 36.1], [0.0, 4.51, 35.39], [1.94, 5.89, 33.66], [0.0, 4.62, 32.95], [1.94, 7.53, 32.95], [1.94, 3.35, 32.25], [0.0, 4.79, 30.54], [1.94, 3.43, 29.89], [0.0, 6.4, 29.74], [0.0, 8.05, 29.03], [1.95, 3.81, 27.58], [0.0, 8.26, 26.63], [1.95, 5.51, 27.15], [1.94, 7.01, 26.2]], "relaxed_positions_A": [[3.87, 11.64, 7.5], [1.95, 1.95, 7.67], [0.0, 0.0, 9.44], [1.94, 0.0, 9.45], [3.88, 1.94, 9.45], [1.94, 1.94, 11.3], [3.88, 0.0, 11.45], [1.94, 1.94, 13.77], [0.0, 0.0, 13.93], [1.94, 1.94, 15.76], [0.0, 1.94, 15.76], [1.94, 0.0, 15.76], [0.0, 0.0, 17.59], [1.94, 1.94, 17.75], [0.0, 0.02, 19.96], [1.94, 1.98, 20.2], [3.88, 11.64, 21.94], [1.94, 11.63, 21.91], [0.0, 1.95, 21.97], [1.94, 1.8, 23.76], [0.0, 3.66, 24.17], [3.87, 3.88, 7.5], [1.95, 5.83, 7.67], [0.0, 3.89, 9.44], [1.94, 3.88, 9.45], [3.88, 5.82, 9.45], [1.94, 5.82, 11.3], [3.88, 3.88, 11.45], [1.94, 5.82, 13.77], [0.0, 3.88, 13.93], [1.94, 5.82, 15.76], [0.0, 5.82, 15.76], [1.94, 3.88, 15.76], [0.0, 3.88, 17.59], [1.94, 5.82, 17.75], [0.0, 3.97, 20.13], [1.94, 5.8, 20.26], [0.0, 3.88, 22.15], [1.94, 3.9, 22.14], [0.0, 5.83, 22.29], [1.94, 5.88, 23.99], [0.0, 8.05, 24.08], [3.87, 7.76, 7.5], [1.95, 9.71, 7.67], [0.0, 7.77, 9.44], [1.94, 7.76, 9.45], [3.88, 9.7, 9.45], [1.94, 9.71, 11.3], [3.88, 7.76, 11.45], [1.94, 9.7, 13.77], [0.0, 7.76, 13.93], [1.94, 9.7, 15.76], [0.0, 9.7, 15.76], [1.94, 7.76, 15.76], [0.0, 7.76, 17.59], [1.94, 9.7, 17.75], [0.0, 7.65, 20.1], [1.94, 9.69, 20.18], [3.88, 7.78, 22.08], [1.94, 7.76, 22.1], [0.0, 9.69, 21.9], [1.94, 9.83, 23.78], [0.0, 11.58, 23.83], [0.0, 9.09, 42.93], [1.94, 7.96, 42.35], [0.0, 10.73, 42.24], [0.0, 0.76, 41.62], [1.94, 8.1, 40.01], [0.0, 0.98, 39.26], [1.94, 9.74, 39.28], [1.94, 11.36, 38.53], [0.0, 1.17, 36.83], [1.94, 11.54, 36.12], [0.0, 8.63, 36.12], [0.0, 10.27, 35.42], [1.94, 0.0, 33.69], [0.0, 10.37, 32.98], [1.94, 1.65, 32.98], [1.94, 9.11, 32.27], [0.0, 10.58, 30.52], [1.94, 9.31, 29.79], [0.0, 0.55, 29.75], [0.0, 2.19, 29.05], [1.94, 9.67, 27.3], [0.0, 2.68, 26.7], [1.94, 11.39, 26.8], [1.94, 1.42, 26.16], [0.0, 3.27, 42.93], [1.94, 2.14, 42.35], [0.0, 4.91, 42.24], [0.0, 6.58, 41.62], [1.94, 2.28, 40.01], [0.0, 6.8, 39.26], [1.94, 3.92, 39.28], [1.94, 5.54, 38.53], [0.0, 6.99, 36.83], [1.94, 5.72, 36.12], [0.0, 2.81, 36.12], [0.0, 4.45, 35.42], [1.94, 5.83, 33.69], [0.0, 4.55, 32.98], [1.94, 7.47, 32.98], [1.94, 3.28, 32.27], [0.0, 4.78, 30.56], [1.94, 3.42, 29.9], [0.0, 6.37, 29.73], [0.0, 8.02, 29.02], [1.94, 3.83, 27.6], [0.0, 8.29, 26.62], [1.94, 5.53, 27.14], [1.94, 7.02, 26.19]], "largest_force_eV_per_A": 0.048}, "run_times": ["structure search with the learned potential PET-MAD and D3 (111 atoms): 165 s on 16 vCPUs (AMD EPYC).", "r²SCAN+rVV10 potentials and edges of a bulk crystal in our DFT code, 2 runs (4 to 7 atoms): 4 to 9 s each on 16 vCPUs (AMD EPYC, Intel Xeon).", "HSE06 band edges of a bulk crystal in our DFT code, 2 runs (4 to 7 atoms): 5 to 7 s each on 16 vCPUs (AMD EPYC).", "r²SCAN+rVV10 relaxation of a slab in our DFT code, 3 runs (48 to 111 atoms): 40 to 235 s each on 16 vCPUs (AMD EPYC, Intel Xeon).", "r²SCAN+rVV10 single point of a slab in our DFT code, 3 runs (48 to 111 atoms): 37 to 157 s each on 16 vCPUs (Intel Xeon)."]}